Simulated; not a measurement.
{"title": "A surface atom takes a neighbour's end group (the surface: amorphous Si₃N₄ with 4.3 F and 4.3 NH per nm²; the site: 1; the atom's end groups: F₃; the atom's bonds to the solid: 1; the earlier steps: 2 × HF; the group that moves: F)", "sort": "a surface atom takes a neighbour's end group", "series": [{"series": "A surface atom takes a neighbour's end group (the atom's end groups: F₃; the atom's bonds to the solid: 1; the earlier steps: 2 × HF; the group that moves: F)", "what_changes": "the surface and its site", "here": "amorphous Si₃N₄ with 4.3 F and 4.3 NH per nm²; site 1; (*N)SiF₃"}], "method": "The structures were to be converged with r²SCAN+rVV10 on a slab, in VASP 6.6.1, after any search for them with a learned potential.", "no_result": "The step wasn't searched, since no neighbour of the relaxed site, (*N)SiF₃, has F within reach.", "run_times": ["search for the lowest product with the learned potential PET-MAD and D3(BJ), 2 runs (97 to 99 atoms): 363 to 396 s each on 16 vCPUs (AMD EPYC, Intel Xeon).", "r²SCAN+rVV10 relaxation in VASP, with the learned potential PET-MAD choosing the steps, 2 runs (95 to 97 atoms): 328 to 342 s each on 16 vCPUs (AMD EPYC).", "r²SCAN+rVV10 single point in VASP, after a rough start in RPBE, 4 runs (95 to 99 atoms): 145 to 576 s each on 32 vCPUs (AMD EPYC).", "r²SCAN+rVV10 relaxation of a molecule in VASP, with the learned potential PET-MAD choosing the steps (2 atoms): 112 s on 8 vCPUs (AMD EPYC).", "r²SCAN+rVV10 single point of a molecule in VASP, after a rough start in RPBE (2 atoms): 94 s on 8 vCPUs (AMD EPYC).", "r²SCAN+rVV10 relaxation in VASP, with the learned potential PET-MAD choosing the steps, 2 runs (97 to 99 atoms): 210 to 284 s each on 32 vCPUs (AMD EPYC).", "relaxations with the learned potential PET-MAD and D3(BJ) (99 atoms): 523 s on 8 vCPUs (AMD EPYC)."]}